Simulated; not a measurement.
{"series": "Ordered monolayers: R = octadecyl; Ge–H* + R–CH=CH₂ → Ge–CH₂CH₂R*", "what_changes": "the face", "about": "These values are gathered from the members' own records, and the series may have further members that aren't given here. A pair of members is compared in the methods that have both. The methods disagree on it if two put it in opposite orders, each by more than any stated margin, and it's otherwise too close to tell if one is within that margin. Signs are counted likewise. A percentage is null where the mean size is within the margin. Agreement between methods doesn't show that they're right.", "quantities": [{"quantity": "the energy of the equation, per molecule, in eV", "methods_and_checks": ["Plane-wave PAW DFT in VASP 6.6.1, at 0 K with no vibrations. rev-vdW-DF2 relaxed the structures, and r²SCAN+rVV10, optB88-vdW and BEEF-vdW are single points on those. Each member's value is that of its density nearest to close packing, of up to three, leaving out any so crowded that a sparser layer is over 0.1 eV lower per molecule and lower even per area, and if possible any with an unbound molecule. Its note gives that density, which also moves its values. These calculations missed our marks against measured monolayers, as their changes of work function are off by 69 to 87%, mostly too negative, and their energies are unchecked. A second, harder search of 55 random layers found a packing over 0.1 eV lower for 3 of them, by up to 0.3 eV (16%). It moved their changes of work function, which depend strongly on the packing, by about 0.14 eV (12%) on average, and by up to 1.6 eV."], "members": [{"member": "Ge(100)-(2×1), with one H on each dimer atom", "note": "At 3.13 molecules per nm².", "rev-vdW-DF2": -2.85, "r²SCAN+rVV10": -3.0, "optB88-vdW": -3.5, "BEEF-vdW": -2.22}, {"member": "Ge(111), with one H on each top Ge atom", "note": "At 3.61 molecules per nm².", "rev-vdW-DF2": -2.81, "r²SCAN+rVV10": -2.94, "optB88-vdW": -3.46, "BEEF-vdW": -2.24}], "agreement": {"margin": 0.1, "all methods": {"on_each_member's_sign": {"agree": 2, "disagree": 0}, "on_each_pair's_order": {"agree": 0, "disagree": 0, "too_close_to_tell": 1}}, "r²SCAN+rVV10 against rev-vdW-DF2": {"on_each_member's_sign": {"agree": 2, "disagree": 0}, "on_each_pair's_order": {"agree": 0, "disagree": 0, "too_close_to_tell": 1}, "mean_difference": -0.14, "mean_absolute_difference_as_percent_of_the_mean_size": 4.9, "mean_absolute_difference_in_changes_between_members_as_percent_of_their_mean_size": null}, "optB88-vdW against rev-vdW-DF2": {"on_each_member's_sign": {"agree": 2, "disagree": 0}, "on_each_pair's_order": {"agree": 0, "disagree": 0, "too_close_to_tell": 1}, "mean_difference": -0.65, "mean_absolute_difference_as_percent_of_the_mean_size": 23.0, "mean_absolute_difference_in_changes_between_members_as_percent_of_their_mean_size": null}, "BEEF-vdW against rev-vdW-DF2": {"on_each_member's_sign": {"agree": 2, "disagree": 0}, "on_each_pair's_order": {"agree": 0, "disagree": 0, "too_close_to_tell": 1}, "mean_difference": 0.6, "mean_absolute_difference_as_percent_of_the_mean_size": 21.2, "mean_absolute_difference_in_changes_between_members_as_percent_of_their_mean_size": null}}}, {"quantity": "the change of work function, in eV", "methods_and_checks": ["Plane-wave PAW DFT in VASP 6.6.1, at 0 K with no vibrations. rev-vdW-DF2 relaxed the structures, and r²SCAN+rVV10, optB88-vdW and BEEF-vdW are single points on those. Each member's value is that of its density nearest to close packing, of up to three, leaving out any so crowded that a sparser layer is over 0.1 eV lower per molecule and lower even per area, and if possible any with an unbound molecule. Its note gives that density, which also moves its values. These calculations missed our marks against measured monolayers, as their changes of work function are off by 69 to 87%, mostly too negative, and their energies are unchecked. A second, harder search of 55 random layers found a packing over 0.1 eV lower for 3 of them, by up to 0.3 eV (16%). It moved their changes of work function, which depend strongly on the packing, by about 0.14 eV (12%) on average, and by up to 1.6 eV."], "members": [{"member": "Ge(100)-(2×1), with one H on each dimer atom", "note": "At 3.13 molecules per nm².", "rev-vdW-DF2": -0.68, "r²SCAN+rVV10": -0.67, "optB88-vdW": -0.69, "BEEF-vdW": -0.7}, {"member": "Ge(111), with one H on each top Ge atom", "note": "At 3.61 molecules per nm².", "rev-vdW-DF2": -0.7, "r²SCAN+rVV10": -0.7, "optB88-vdW": -0.71, "BEEF-vdW": -0.71}], "agreement": {"margin": 0.3, "all methods": {"on_each_member's_sign": {"agree": 2, "disagree": 0}, "on_each_pair's_order": {"agree": 0, "disagree": 0, "too_close_to_tell": 1}}, "r²SCAN+rVV10 against rev-vdW-DF2": {"on_each_member's_sign": {"agree": 2, "disagree": 0}, "on_each_pair's_order": {"agree": 0, "disagree": 0, "too_close_to_tell": 1}, "mean_difference": 0.005, "mean_absolute_difference_as_percent_of_the_mean_size": 0.7, "mean_absolute_difference_in_changes_between_members_as_percent_of_their_mean_size": null}, "optB88-vdW against rev-vdW-DF2": {"on_each_member's_sign": {"agree": 2, "disagree": 0}, "on_each_pair's_order": {"agree": 0, "disagree": 0, "too_close_to_tell": 1}, "mean_difference": -0.01, "mean_absolute_difference_as_percent_of_the_mean_size": 1.4, "mean_absolute_difference_in_changes_between_members_as_percent_of_their_mean_size": null}, "BEEF-vdW against rev-vdW-DF2": {"on_each_member's_sign": {"agree": 2, "disagree": 0}, "on_each_pair's_order": {"agree": 0, "disagree": 0, "too_close_to_tell": 1}, "mean_difference": -0.015, "mean_absolute_difference_as_percent_of_the_mean_size": 2.2, "mean_absolute_difference_in_changes_between_members_as_percent_of_their_mean_size": null}}}]}